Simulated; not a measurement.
{"formula": "Bi6GaNb3O18", "space_group": "P1", "property": "effective masses", "method": {"name": "r²SCAN without spin–orbit coupling or phonons, as the bare bands' conductivity masses, averaged over each edge's carriers at 300 K", "program": "The DFT code and BoltzTraP2 26.3.1", "known_error": "We have no test on bands as narrow as its holes', whose masses depend strongly on the functional, and whose real carriers often hop as small polarons, while in our tests the electrons' masses of 12 semiconductors were 8% off HSE06's."}, "notes": ["A carrier's mass is the harmonic mean over directions.", "The distance to the next band is the least at one k-point, among the states within 0.1 eV of the edge.", "Values are capped at 50 mₑ. A heavier mass is only rough, and the interpolation's noise can make it far too light.", "Coordinates of k are in the reciprocal axes of the conventional cell."], "caution": "Some of these results are doubtful; see the notes after them.", "structure": {"cell": {"a": 5.432, "b": 5.49, "c": 13.039, "alpha": 90.24, "beta": 101.51, "gamma": 90.21}, "sites": [["Bi", "1a", 0, 0, 0], ["Bi", "1a", 0.0409, 0.5144, 0.1953], ["Bi", "1a", 0.2663, 0.5078, 0.6199], ["Bi", "1a", 0.4441, 0.4639, 0.9945], ["Bi", "1a", 0.5848, 0.9917, 0.2002], ["Bi", "1a", 0.7445, 0.0106, 0.6211], ["Ga", "1a", 0.333, 0.0629, 0.7776], ["Nb", "1a", 0.1657, 0.0575, 0.4316], ["Nb", "1a", 0.6684, 0.5599, 0.4326], ["Nb", "1a", 0.8399, 0.5674, 0.7833], ["O", "1a", 0.0281, 0.3027, 0.7362], ["O", "1a", 0.0339, 0.0564, 0.2916], ["O", "1a", 0.095, 0.797, 0.7381], ["O", "1a", 0.2494, 0.2729, 0.1019], ["O", "1a", 0.2681, 0.7708, 0.1034], ["O", "1a", 0.327, 0.1059, 0.6095], ["O", "1a", 0.3458, 0.0925, 0.9219], ["O", "1a", 0.3718, 0.3733, 0.4339], ["O", "1a", 0.4658, 0.8763, 0.4358], ["O", "1a", 0.5276, 0.3877, 0.7738], ["O", "1a", 0.64, 0.8843, 0.773], ["O", "1a", 0.6606, 0.5849, 0.2916], ["O", "1a", 0.674, 0.6036, 0.6046], ["O", "1a", 0.7517, 0.273, 0.1021], ["O", "1a", 0.7765, 0.7728, 0.1051], ["O", "1a", 0.9075, 0.3034, 0.4722], ["O", "1a", 0.969, 0.8019, 0.4761], ["O", "1a", 0.9667, 0.5604, 0.9239]], "relaxed_in": "r²SCAN", "starting_structure": "a guess, made by putting other elements into another crystal's structure, and relaxing or resizing it with learned potentials"}, "values": {"electron_mass_mₑ": 1.0, "electron_masses_by_direction_mₑ": {"at 2° from the normal to the ac plane": 0.56, "at 2° from a": 0.83, "normal to the ab plane": "over 50"}, "electron_density_of_states_mass_mₑ": 1.7, "effective_density_of_conduction_states_at_300_K_per_cm3": 5.5e+19, "conduction_bottom_at": "Γ", "distance_to_the_next_conduction_band_eV": 0.5, "hole_mass_mₑ": 6.5, "hole_masses_by_direction_mₑ": {"at 10° from a": 3.1, "at 10° from b": 8.4, "normal to the ab plane": "over 50"}, "hole_density_of_states_mass_mₑ": 11, "effective_density_of_valence_states_at_300_K_per_cm3": 9.2e+20, "valence_top_at": "near k = (−0.25, 0.13, 0.33)", "distance_to_the_next_valence_band_eV": 0.02}, "ground_state": {"method": "r²SCAN", "program": "dft", "energy_above_hull_meV_per_atom": 5, "magnetic_order": "none"}, "notes_on_the_results": {"notes": ["Electrons, whose edge lies at Γ: 0.56 mₑ at 2° from the normal to the ac plane, 0.83 at 2° from a and 4500 normal to the ab plane, with a harmonic mean of 1.00. Their density-of-states mass, with all bands and valleys, is 1.68 mₑ. At the edge's own wavevector, the next band lies 0.59 eV higher. Among the states within 0.1 eV of the edge, that vertical distance falls to about 0.50 eV.", "Holes, whose edge lies at a point near k = (−0.25, 0.13, 0.33): 3.10 mₑ at 10° from a, 8.36 at 10° from b and 52 normal to the ab plane, with a harmonic mean of 6.50. Their density-of-states mass, with all bands and valleys, is 11.0 mₑ. At the edge's own wavevector, the next band lies 0.25 eV lower. Among the states within 0.1 eV of the edge, that vertical distance falls to about 0.02 eV.", "HSE06 puts the valence top at zone-boundary point k = (−0.5, 0.5, 0.5), so the holes' masses may differ from these.", "The remaining notes are on the crystal's structure and ground state.", "Without spin–orbit coupling, a wide gap in r²SCAN of an oxide of Bi is typically within about 10% of the measured edge of absorption."]}, "run_times": {"this_property": ["r²SCAN single point with band energies, 6 runs (28 atoms, 30 k-points): from 11 s (bands at 2 k-points) to 1.9 min (bands at 320 k-points) on 16 vCPUs (AMD EPYC), summing to 6.5 min.", "BoltzTraP2, band interpolation and Boltzmann transport (28 atoms, 7 bands, 612 irreducible k-points): 8 s on 4 vCPUs (AMD EPYC).", "Together these used 1.8 vCPU-hours."]}}